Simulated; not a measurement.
{"material": "amorphous Si₇₉Y₁₅Al₆ oxynitride with 30% N", "family": "silicate, aluminate and oxynitride glasses", "design": {"Al": 6, "Mg": 0, "Sr": 0, "La": 0, "Y": 15, "Sc": 0, "Ta": 0, "Ti": 0, "nitrogen": 30}, "nominal_atomic_percent": {"Si": 29.84, "Y": 5.67, "Al": 2.27, "O": 43.56, "N": 18.67}, "method": "One small cell of this glass, which a learned potential quenched from the melt. r²SCAN in the DFT code relaxed the atoms without spin, in a cell whose volume the potential had set, and HSE06 was run on the result. A gap lies between a cell's highest filled and lowest empty levels at Γ, so tail and defect states count. The formation energy is from the elements' crystals and O₂ and N₂ molecules, with no correction. The quench is many orders of magnitude faster than any real melt's, and the glass has no hydrogen or pores, so a deposited film may be denser or lighter. This composition may crystallise, unmix or lose nitrogen when it is really melted.", "check_against_measurements": "None of these values has been checked against measurements.", "atoms_in_the_cell": {"Al": 2, "N": 15, "O": 34, "Si": 23, "Y": 5}, "shows_crystalline_order": false, "formation_energy_ev_per_atom": -2.438, "r2scan_gap_ev": 3.77, "hse06_gap_ev": 4.702, "relaxation": {"converged": true, "steps": 8, "energy_change_ev": -0.119, "largest_force_left_ev_per_angstrom": 0.049}, "structure_from_the_learned_potential": {"cubic_cell_side_angstrom": 10.09, "positions_angstrom": {"Al": [[8.809, 9.56, 9.547], [3.721, 4.601, 6.306]], "N": [[5.204, 1.086, 1.27], [7.359, 5.401, 5.424], [5.398, 3.618, 2.216], [4.397, 3.272, 9.578], [8.845, 0.112, 5.21], [5.361, 4.68, 7.346], [0.167, 5.326, 5.401], [2.809, 9.822, 2.191], [7.245, 7.992, 4.567], [0.324, 6.351, 8.128], [2.826, 2.546, 1.762], [3.902, 6.262, 9.0], [2.663, 6.156, 6.525], [3.443, 8.801, 7.277], [5.405, 7.193, 6.583]], "O": [[2.264, 4.837, 0.614], [4.581, 7.66, 4.101], [8.783, 5.716, 3.201], [6.126, 5.19, 10.071], [9.481, 8.018, 0.005], [5.235, 1.517, 7.48], [2.483, 1.535, 4.281], [8.088, 2.077, 1.511], [8.627, 3.006, 5.234], [8.932, 9.668, 7.795], [6.378, 6.242, 2.801], [7.151, 0.297, 3.088], [7.622, 6.35, 7.938], [1.347, 8.994, 8.793], [0.53, 1.316, 2.664], [9.138, 8.751, 2.856], [0.398, 8.011, 6.101], [1.752, 7.209, 0.347], [3.886, 6.47, 1.746], [1.154, 6.841, 3.192], [0.942, 4.204, 3.001], [2.936, 1.077, 8.527], [3.202, 3.027, 6.978], [3.808, 9.158, 9.933], [4.066, 4.512, 4.576], [5.528, 9.794, 5.485], [5.334, 8.586, 1.82], [5.48, 2.301, 4.731], [0.321, 3.081, 0.801], [8.897, 5.124, 10.034], [9.968, 0.488, 0.332], [1.053, 0.473, 6.377], [7.359, 9.955, 0.298], [8.901, 4.223, 7.464]], "Si": [[6.467, 5.891, 6.861], [5.647, 8.212, 5.24], [0.338, 5.597, 3.689], [4.257, 9.711, 1.3], [7.499, 6.404, 4.041], [3.056, 6.222, 0.372], [4.998, 4.855, 9.011], [8.131, 9.337, 3.925], [0.676, 7.571, 9.233], [6.902, 0.769, 1.533], [4.027, 2.306, 8.233], [9.868, 9.509, 6.45], [9.714, 1.728, 1.276], [5.018, 7.214, 2.605], [8.926, 5.512, 8.504], [2.892, 9.526, 8.656], [3.814, 7.158, 7.38], [0.974, 6.483, 6.499], [8.779, 4.504, 5.859], [4.976, 3.475, 3.798], [2.312, 1.225, 2.696], [1.612, 3.741, 1.549], [4.478, 2.667, 1.139]], "Y": [[0.328, 1.841, 4.9], [6.922, 1.387, 6.03], [0.877, 8.544, 1.963], [7.468, 4.575, 1.398], [3.532, 0.631, 6.033]]}}, "structure_relaxed_by_dft": {"cubic_cell_side_angstrom": 10.09, "positions_angstrom": {"Al": [[8.819, 9.522, 9.574], [3.721, 4.59, 6.282]], "N": [[5.214, 1.098, 1.268], [7.361, 5.412, 5.414], [5.419, 3.636, 2.19], [4.4, 3.261, 9.563], [8.806, 0.101, 5.246], [5.365, 4.666, 7.323], [0.165, 5.324, 5.401], [2.847, 9.845, 2.265], [7.224, 8.005, 4.539], [0.305, 6.389, 8.109], [2.854, 2.569, 1.814], [3.926, 6.236, 8.99], [2.674, 6.151, 6.521], [3.438, 8.786, 7.317], [5.403, 7.194, 6.572]], "O": [[2.293, 4.826, 0.616], [4.578, 7.625, 4.093], [8.803, 5.762, 3.205], [6.195, 5.164, 9.995], [9.5, 7.993, 0.066], [5.222, 1.519, 7.449], [2.435, 1.566, 4.324], [8.11, 2.083, 1.504], [8.576, 3.003, 5.25], [8.939, 9.568, 7.825], [6.388, 6.247, 2.778], [7.164, 0.328, 3.105], [7.613, 6.343, 7.931], [1.337, 8.995, 8.826], [0.55, 1.305, 2.662], [9.164, 8.78, 2.875], [0.416, 8.007, 6.07], [1.769, 7.198, 0.347], [3.905, 6.473, 1.728], [1.194, 6.858, 3.251], [0.919, 4.239, 2.978], [2.936, 1.061, 8.512], [3.186, 3.024, 6.966], [3.774, 9.167, 9.984], [4.053, 4.525, 4.543], [5.443, 9.792, 5.431], [5.353, 8.604, 1.835], [5.44, 2.314, 4.667], [0.358, 3.066, 0.792], [8.919, 5.13, 10.023], [9.968, 0.477, 0.335], [1.015, 0.456, 6.39], [7.373, 9.949, 0.323], [8.896, 4.234, 7.461]], "Si": [[6.459, 5.895, 6.851], [5.633, 8.208, 5.226], [0.35, 5.617, 3.699], [4.266, 9.727, 1.334], [7.503, 6.415, 4.033], [3.073, 6.219, 0.356], [5.017, 4.834, 8.992], [8.133, 9.344, 3.922], [0.674, 7.568, 9.253], [6.915, 0.779, 1.544], [4.011, 2.299, 8.21], [9.85, 9.474, 6.472], [9.732, 1.715, 1.274], [5.027, 7.22, 2.597], [8.925, 5.527, 8.498], [2.883, 9.518, 8.689], [3.824, 7.149, 7.379], [0.992, 6.489, 6.492], [8.775, 4.497, 5.859], [4.95, 3.497, 3.755], [2.321, 1.244, 2.743], [1.628, 3.747, 1.557], [4.489, 2.682, 1.133]], "Y": [[0.275, 1.813, 4.912], [6.837, 1.401, 5.958], [0.906, 8.544, 1.985], [7.475, 4.605, 1.382], [3.472, 0.593, 6.048]]}}, "run_times": ["a learned potential's quench at 7 K/ps in LAMMPS, 4 melts to a run, 4 runs (397 to 400 atoms): 3,218 to 3,415 s each on 4 vCPUs (Intel Xeon).", "a learned potential's quench of 6 small cells in LAMMPS (82 atoms): 282 s on 4 vCPUs (AMD EPYC).", "r²SCAN relaxation, 6 runs (79 to 82 atoms): 24 to 65 s each on 16 vCPUs (Intel Xeon).", "r²SCAN single point, 6 runs (79 to 82 atoms): 9 to 14 s each on 16 vCPUs (Intel Xeon).", "HSE06 single point, 6 runs (79 to 82 atoms): 27 to 31 s each on 16 vCPUs (Intel Xeon)."]}